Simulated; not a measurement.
{"formula": "NbPS6", "space_group": "I4_1/acd", "property": "orbital make-up of the electronic states", "method": {"name": "r²SCAN+rVV10, with Löwdin's projections of the states", "program": "our DFT code", "known_error": "In our tests on 61 crystals, our DFT code and VASP agreed within 0.05 eV on a centre and 1 point on a share nine times in ten, but another choice of orbitals often changes a share by 10 to 60% of itself, and typically moves a centre by 0.1 eV, or by 0.3 for an early metal's d and 0.7 for a metal's p."}, "notes": ["Our DFT code projects the states on free atoms' orbitals, made orthogonal by Löwdin's method, and our own script averages over energy, so counts and shares are approximate.", "A shell's centre is the mean energy of the middle 80% of its filled states, over all its element's atoms, and its marks are the means around their 10% and 90% points. Its count includes its share of the bonds, so a formally empty shell has one too.", "Energies are from the valence-band top, and states are counted down to −17 eV. A shell may have gaps between its marks, so its centre is a mean and needn't be a level. Weight in a distant band can pull a mark far out, and the centre too.", "The shares of the highest filled and the lowest empty state are means over any states that are degenerate with them. Those within 0.3 eV can differ, since a flatter band nearby can outweigh that state.", "The rest of the states lies in shells that aren't named, such as most elements' outer s, or in no orbital, as between the atoms. Most metals' empty p shells aren't projected on, so their neighbours' counts and shares take in part of that weight."], "caution": "The crystal's structure or ground state is in some doubt; see the notes after the results.", "structure": {"origin_choice": 2, "cell": {"a": 15.948, "c": 13.201}, "sites": [["Nb", "16f", 0.0757, 0.3257, 0.125], ["P", "16e", 0.4307, 0, 0.25], ["S", "32g", 0.0012, 0.0304, 0.6255], ["S", "32g", 0.0439, 0.2041, 0.0015], ["S", "32g", 0.1454, 0.1025, 0.768]], "relaxed_in": "r²SCAN+rVV10", "starting_structure": "a guess, made by putting other elements into another crystal's structure, and relaxing or resizing it with learned potentials"}, "values": {"filled_shells": {"Nb 4d": {"electrons_per_atom": 3.8, "centre_eV": null, "lower_mark_eV": null, "upper_mark_eV": -1.3}, "P 3p": {"electrons_per_atom": 2.8, "centre_eV": null, "lower_mark_eV": null, "upper_mark_eV": -4.0}, "S 3p": {"electrons_per_atom": 4.3, "centre_eV": -3.1, "lower_mark_eV": -6.5, "upper_mark_eV": -0.8}}, "shares_within_0.3_eV_of_the_valence_band_top_percent": {"S 3p": 95, "Nb 4d": 2, "the rest": 2}, "shares_within_0.3_eV_of_the_conduction_band_bottom_percent": {"Nb 4d": 60, "S 3p": 34, "P 3p": 1, "the rest": 5}, "shares_of_the_highest_filled_state_percent": {"S 3p": 97, "the rest": 2}, "shares_of_the_lowest_empty_state_percent": {"Nb 4d": 62, "S 3p": 32, "the rest": 6}}, "ground_state": {"method": "r²SCAN+rVV10", "program": "our DFT code", "energy_above_hull_meV_per_atom": 1, "magnetic_order": "none"}, "notes_on_the_results": {"notes": ["Part of Nb 4d lies far down, among the s bands, which pull its lower mark down to −10.1 eV, and can pull its centre too, which comes out at −3.66 eV, so neither is given as a value.", "Part of P 3p lies far down, among the s bands, which pull its lower mark down to −13.3 eV, and can pull its centre too, which comes out at −7.96 eV, so neither is given as a value.", "The remaining notes are on the crystal's structure and ground state.", "At its size, the gap in r²SCAN+rVV10 is typically 20 to 40% too narrow, by our tests, and can be under half the real one."]}, "run_times": {"this_property": ["Our DFT code, r²SCAN+rVV10 single point with density of states (64 atoms, 3×3×3 k-mesh, 6×6×6 k-mesh for the density of states): 3.7 min on 16 vCPUs (AMD EPYC)."]}}